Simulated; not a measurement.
{"material": "amorphous Si₄₉Y₄₂Ti₉ oxynitride with 14% N", "family": "silicate, aluminate and oxynitride glasses", "design": {"Al": 0, "Mg": 0, "Sr": 0, "La": 0, "Y": 42, "Sc": 0, "Ta": 0, "Ti": 9, "nitrogen": 14}, "nominal_atomic_percent": {"Si": 18.33, "Y": 15.71, "Ti": 3.37, "O": 53.83, "N": 8.76}, "method": "One small cell of this glass, which a learned potential quenched from the melt. r²SCAN in the DFT code relaxed the atoms without spin, in a cell whose volume the potential had set, and HSE06 was run on the result. A gap lies between a cell's highest filled and lowest empty levels at Γ, so tail and defect states count. The formation energy is from the elements' crystals and O₂ and N₂ molecules, with no correction. The quench is many orders of magnitude faster than any real melt's, and the glass has no hydrogen or pores, so a deposited film may be denser or lighter. This composition may crystallise, unmix or lose nitrogen when it is really melted.", "check_against_measurements": "None of these values has been checked against measurements.", "atoms_in_the_cell": {"N": 7, "O": 43, "Si": 15, "Ti": 2, "Y": 13}, "shows_crystalline_order": false, "formation_energy_ev_per_atom": -3.053, "r2scan_gap_ev": 2.59, "hse06_gap_ev": 3.769, "relaxation": {"converged": true, "steps": 7, "energy_change_ev": -0.139, "largest_force_left_ev_per_angstrom": 0.044}, "structure_from_the_learned_potential": {"cubic_cell_side_angstrom": 10.224, "positions_angstrom": {"N": [[0.317, 9.188, 5.629], [4.308, 7.261, 1.851], [4.652, 8.895, 3.975], [5.838, 4.101, 3.112], [5.926, 6.773, 7.049], [0.896, 4.995, 1.178], [6.501, 6.745, 3.685]], "O": [[0.488, 0.569, 7.997], [5.33, 1.817, 9.747], [9.692, 0.295, 3.283], [8.359, 6.439, 5.539], [0.001, 1.783, 5.541], [0.331, 5.361, 8.382], [9.887, 1.214, 0.355], [8.767, 8.273, 3.684], [9.273, 6.828, 0.439], [2.447, 2.789, 1.702], [6.112, 6.509, 0.038], [8.949, 5.732, 2.916], [2.181, 4.878, 3.535], [5.091, 0.737, 7.158], [0.184, 4.288, 5.781], [8.412, 4.34, 0.92], [0.45, 3.037, 3.244], [9.37, 9.033, 9.391], [1.133, 8.57, 2.97], [6.432, 4.128, 8.192], [6.587, 8.861, 1.919], [7.297, 0.955, 5.177], [8.365, 3.306, 4.233], [7.378, 8.812, 6.465], [4.173, 5.96, 4.632], [7.372, 0.814, 8.529], [5.903, 4.538, 5.711], [2.529, 0.568, 4.04], [7.145, 2.144, 1.76], [3.629, 0.159, 1.757], [1.651, 3.374, 7.681], [9.108, 3.112, 7.887], [8.35, 7.018, 8.127], [3.447, 2.664, 5.641], [3.385, 6.739, 9.752], [5.377, 9.379, 9.207], [2.867, 9.203, 6.629], [1.913, 6.918, 5.595], [1.565, 9.794, 0.061], [3.952, 4.958, 7.595], [1.136, 7.855, 7.971], [4.23, 4.596, 0.598], [5.109, 1.3, 3.493]], "Si": [[1.529, 3.984, 2.368], [7.51, 7.211, 6.737], [4.623, 6.188, 0.537], [0.141, 3.978, 7.464], [8.18, 6.787, 3.952], [10.194, 9.103, 3.979], [0.197, 0.099, 9.521], [5.539, 7.943, 2.828], [9.531, 5.486, 1.327], [5.598, 5.345, 4.247], [3.95, 0.125, 3.391], [1.514, 8.263, 6.415], [5.74, 0.684, 8.66], [5.56, 5.144, 7.305], [9.896, 3.098, 4.704]], "Ti": [[7.555, 3.725, 2.607], [9.982, 7.145, 8.902]], "Y": [[1.246, 0.827, 2.029], [3.487, 8.863, 0.118], [8.794, 0.383, 6.706], [5.587, 2.29, 5.49], [7.287, 8.238, 10.004], [5.031, 8.751, 6.332], [2.669, 4.666, 5.781], [2.625, 7.04, 3.456], [7.655, 2.889, 9.473], [7.464, 0.375, 3.136], [2.008, 1.096, 6.26], [4.706, 2.585, 1.544], [2.465, 4.743, 9.383]]}}, "structure_relaxed_by_dft": {"cubic_cell_side_angstrom": 10.224, "positions_angstrom": {"N": [[0.323, 9.207, 5.618], [4.314, 7.27, 1.847], [4.671, 8.917, 3.984], [5.855, 4.137, 3.094], [5.946, 6.758, 7.074], [0.896, 5.005, 1.197], [6.5, 6.769, 3.722]], "O": [[0.516, 0.604, 8.007], [5.278, 1.793, 9.773], [9.699, 0.301, 3.269], [8.386, 6.463, 5.543], [10.204, 1.786, 5.544], [0.34, 5.354, 8.384], [9.874, 1.193, 0.337], [8.746, 8.309, 3.69], [9.28, 6.862, 0.46], [2.413, 2.771, 1.667], [6.107, 6.491, 0.03], [8.955, 5.756, 2.946], [2.25, 4.809, 3.52], [5.062, 0.745, 7.166], [0.184, 4.291, 5.777], [8.401, 4.377, 0.949], [0.416, 3.062, 3.249], [9.346, 9.049, 9.321], [1.116, 8.552, 2.965], [6.415, 4.107, 8.214], [6.594, 8.858, 1.91], [7.283, 0.902, 5.18], [8.32, 3.296, 4.274], [7.397, 8.803, 6.539], [4.173, 5.971, 4.632], [7.355, 0.888, 8.513], [5.907, 4.528, 5.709], [2.539, 0.553, 4.047], [7.153, 2.179, 1.754], [3.615, 0.142, 1.759], [1.659, 3.375, 7.668], [9.123, 3.114, 7.891], [8.376, 6.955, 8.129], [3.45, 2.651, 5.61], [3.396, 6.736, 9.747], [5.412, 9.381, 9.201], [2.867, 9.198, 6.652], [1.916, 6.928, 5.567], [1.551, 9.76, 0.045], [3.955, 4.947, 7.592], [1.099, 7.849, 7.932], [4.223, 4.599, 0.602], [5.101, 1.312, 3.48]], "Si": [[1.52, 3.962, 2.371], [7.524, 7.204, 6.747], [4.618, 6.187, 0.541], [0.153, 3.975, 7.463], [8.181, 6.819, 3.963], [10.196, 9.117, 3.969], [0.195, 0.097, 9.501], [5.541, 7.953, 2.839], [9.531, 5.519, 1.346], [5.601, 5.36, 4.263], [3.949, 0.126, 3.386], [1.516, 8.266, 6.387], [5.735, 0.701, 8.659], [5.563, 5.128, 7.314], [9.87, 3.103, 4.713]], "Ti": [[7.574, 3.725, 2.62], [9.978, 7.155, 8.889]], "Y": [[1.249, 0.788, 1.994], [3.507, 8.878, 0.095], [8.811, 0.369, 6.721], [5.586, 2.278, 5.497], [7.263, 8.211, 10.023], [5.033, 8.737, 6.316], [2.67, 4.644, 5.776], [2.598, 6.99, 3.415], [7.698, 2.915, 9.49], [7.475, 0.374, 3.155], [2.003, 1.089, 6.236], [4.704, 2.595, 1.571], [2.478, 4.723, 9.372]]}}, "run_times": ["a learned potential's quench at 7 K/ps in LAMMPS, 4 melts to a run, 4 runs (398 to 401 atoms): 3,681 to 4,680 s each on 4 vCPUs (AMD EPYC).", "a learned potential's quench of 6 small cells in LAMMPS (83 atoms): 289 s on 4 vCPUs (AMD EPYC).", "r²SCAN relaxation, 6 runs (78 to 83 atoms): 34 to 93 s each on 16 vCPUs (AMD EPYC, Intel Xeon).", "r²SCAN single point, 6 runs (78 to 83 atoms): 7 to 11 s each on 16 vCPUs (AMD EPYC, Intel Xeon).", "HSE06 single point, 6 runs (78 to 83 atoms): 17 to 22 s each on 16 vCPUs (AMD EPYC)."]}